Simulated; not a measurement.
{"series": "added HX (9.9 per nm², or 3 for each (1×1) cell of the unreconstructed face (a tetragonal cell, with twice the cubic one's area)), on bare tetragonal SrTiO₃(001), SrO-ended", "what_changes": "the halogen X", "about": "These values are gathered from the members' own records, and the series may have further members that aren't given here. A pair of members is compared in the methods that have both. The methods disagree on it if two put it in opposite orders, each by more than any stated margin, and it's otherwise too close to tell if one is within that margin. Signs are counted likewise. A percentage is null where the mean size is within the margin. Agreement between methods doesn't show that they're right.", "quantities": [{"quantity": "the mean energy of HX(g) → HX(surface, split or whole), in eV", "methods_and_checks": ["r²SCAN+rVV10, on the lowest structures that a search on learned potentials and DFT's relaxations found. A mean or a change counts from the starting surface. RPBE, rev-vdW-DF2 and HSE06 are single points on the r²SCAN+rVV10 structures and lattice, and of those only rev-vdW-DF2 has dispersion. The cell keeps the untreated lattice, so a modified layer can be strained. Energies have no zero-point, thermal or spin–orbit terms, and none is a barrier. These values haven't been checked against measurements."], "members": [{"member": "F", "note": "Back bonds broken in the cell: 16. Added atoms that lie beneath a neighbour, other than H on N, O or a halogen: 0. Atoms other than H, N, O, S and halogens that lie over 1.2 Å from the starting places that they best match: 1 Sr (up to 1.5 Å). Still whole: 0 of the 12 HF. Formed, and still on the surface: 6 H₂O (6 bonded to an atom of the surface).", "r²SCAN+rVV10": -1.79, "RPBE": -1.39, "rev-vdW-DF2": -1.63, "HSE06": -1.59}, {"member": "Cl", "note": "Back bonds broken in the cell: 33. Added atoms that lie beneath a neighbour, other than H on N, O or a halogen: 8. Atoms other than H, N, O, S and halogens that lie over 1.2 Å from the starting places that they best match: 4 Sr (up to 4.3 Å; 4 lifted by over 1.5 Å, and at most 3.8). Still whole: 0 of the 12 HCl.", "r²SCAN+rVV10": -1.77, "RPBE": -1.43, "rev-vdW-DF2": -1.61, "HSE06": -1.64}, {"member": "Br", "note": "Back bonds broken in the cell: 33. Added atoms that lie beneath a neighbour, other than H on N, O or a halogen: 8. Atoms other than H, N, O, S and halogens that lie over 1.2 Å from the starting places that they best match: 4 Sr (up to 4.6 Å; 4 lifted by over 1.5 Å, and at most 4.1). Still whole: 0 of the 12 HBr. Its own record lists a doubt.", "r²SCAN+rVV10": -1.86, "RPBE": -1.43, "rev-vdW-DF2": -1.66, "HSE06": -1.7}], "agreement": {"margin": 0.03, "all methods": {"on_each_member's_sign": {"agree": 3, "disagree": 0}, "on_each_pair's_order": {"agree": 0, "disagree": 0, "too_close_to_tell": 3}}, "RPBE against r²SCAN+rVV10": {"on_each_member's_sign": {"agree": 3, "disagree": 0}, "on_each_pair's_order": {"agree": 1, "disagree": 0, "too_close_to_tell": 2}, "mean_difference": 0.39, "mean_absolute_difference_as_percent_of_the_mean_size": 21.6, "mean_absolute_difference_in_changes_between_members_as_percent_of_their_mean_size": 100.0}, "rev-vdW-DF2 against r²SCAN+rVV10": {"on_each_member's_sign": {"agree": 3, "disagree": 0}, "on_each_pair's_order": {"agree": 1, "disagree": 0, "too_close_to_tell": 2}, "mean_difference": 0.173, "mean_absolute_difference_as_percent_of_the_mean_size": 9.6, "mean_absolute_difference_in_changes_between_members_as_percent_of_their_mean_size": 44.4}, "HSE06 against r²SCAN+rVV10": {"on_each_member's_sign": {"agree": 3, "disagree": 0}, "on_each_pair's_order": {"agree": 2, "disagree": 0, "too_close_to_tell": 1}, "mean_difference": 0.163, "mean_absolute_difference_as_percent_of_the_mean_size": 9.0, "mean_absolute_difference_in_changes_between_members_as_percent_of_their_mean_size": 77.8}}}, {"quantity": "the rise of the vacuum level over the slab's inside, in eV", "methods_and_checks": ["r²SCAN+rVV10, on the lowest structures that a search on learned potentials and DFT's relaxations found. A mean or a change counts from the starting surface. RPBE, rev-vdW-DF2 and HSE06 are single points on the r²SCAN+rVV10 structures and lattice, and of those only rev-vdW-DF2 has dispersion. The cell keeps the untreated lattice, so a modified layer can be strained. Energies have no zero-point, thermal or spin–orbit terms, and none is a barrier. These values haven't been checked against measurements. A rebuilt layer's shift of levels depends on the structure that its search ended in, which all the methods share. In 76 such layers a second search moved it by a mean 22% (0.24 eV) in r²SCAN+rVV10, and by up to 2 eV, with a change of sign. It moved 78 plain overlayers' shifts by a mean 4%, and seven of those by 0.05 to 0.5 eV."], "members": [{"member": "F", "r²SCAN+rVV10": 2.5, "RPBE": 2.42, "rev-vdW-DF2": 2.34, "HSE06": 2.58}, {"member": "Cl", "r²SCAN+rVV10": 4.39, "RPBE": 4.3, "rev-vdW-DF2": 4.14, "HSE06": 4.5}, {"member": "Br", "note": "Its own record lists a doubt.", "r²SCAN+rVV10": 4.48, "RPBE": 4.38, "rev-vdW-DF2": 4.21, "HSE06": 4.59}], "agreement": {"margin": 0.03, "all methods": {"on_each_member's_sign": {"agree": 3, "disagree": 0}, "on_each_pair's_order": {"agree": 3, "disagree": 0}}, "RPBE against r²SCAN+rVV10": {"on_each_member's_sign": {"agree": 3, "disagree": 0}, "on_each_pair's_order": {"agree": 3, "disagree": 0}, "mean_difference": -0.09, "mean_absolute_difference_as_percent_of_the_mean_size": 2.4, "mean_absolute_difference_in_changes_between_members_as_percent_of_their_mean_size": 1.0}, "rev-vdW-DF2 against r²SCAN+rVV10": {"on_each_member's_sign": {"agree": 3, "disagree": 0}, "on_each_pair's_order": {"agree": 3, "disagree": 0}, "mean_difference": -0.227, "mean_absolute_difference_as_percent_of_the_mean_size": 6.0, "mean_absolute_difference_in_changes_between_members_as_percent_of_their_mean_size": 5.6}, "HSE06 against r²SCAN+rVV10": {"on_each_member's_sign": {"agree": 3, "disagree": 0}, "on_each_pair's_order": {"agree": 3, "disagree": 0}, "mean_difference": 0.1, "mean_absolute_difference_as_percent_of_the_mean_size": 2.6, "mean_absolute_difference_in_changes_between_members_as_percent_of_their_mean_size": 1.5}}}, {"quantity": "the energy to take off SrX₂(g), in eV", "methods_and_checks": ["r²SCAN+rVV10. Each value is one local removal from the lowest structure that a search found, with ligands from within 5 Å. What stays behind was only relaxed, so a value is an upper bound, and can jump by several eV between members with the atom that was within reach and how well its hole heals. All the methods share those structures, so their agreement doesn't make such a jump a trend in etching. None has been checked against a measurement. RPBE, rev-vdW-DF2 and HSE06 are single points on the r²SCAN+rVV10 structures and lattice, and of those only rev-vdW-DF2 has dispersion. The cell keeps the untreated lattice, so a modified layer can be strained. Energies have no zero-point, thermal or spin–orbit terms, and none is a barrier."], "members": [{"member": "F", "note": "Bonds cut: 5 Sr–O and 2 Sr–F. It had 2 of its 2 ligands already.", "r²SCAN+rVV10": 4.65, "RPBE": 2.92, "rev-vdW-DF2": 4.13, "HSE06": 3.75}, {"member": "Cl", "note": "Bonds cut: 5 Sr–Cl. It had 2 of its 2 ligands already.", "r²SCAN+rVV10": 3.43, "RPBE": 2.7, "rev-vdW-DF2": 3.28, "HSE06": 3.0}, {"member": "Br", "note": "Bonds cut: 5 Sr–Br. It had 2 of its 2 ligands already. Its own record lists a doubt.", "r²SCAN+rVV10": 3.29, "RPBE": 2.33, "rev-vdW-DF2": 3.1, "HSE06": 2.75}], "agreement": {"margin": 0.03, "all methods": {"on_each_member's_sign": {"agree": 3, "disagree": 0}, "on_each_pair's_order": {"agree": 3, "disagree": 0}}, "RPBE against r²SCAN+rVV10": {"on_each_member's_sign": {"agree": 3, "disagree": 0}, "on_each_pair's_order": {"agree": 3, "disagree": 0}, "mean_difference": -1.14, "mean_absolute_difference_as_percent_of_the_mean_size": 30.1, "mean_absolute_difference_in_changes_between_members_as_percent_of_their_mean_size": 73.5}, "rev-vdW-DF2 against r²SCAN+rVV10": {"on_each_member's_sign": {"agree": 3, "disagree": 0}, "on_each_pair's_order": {"agree": 3, "disagree": 0}, "mean_difference": -0.287, "mean_absolute_difference_as_percent_of_the_mean_size": 7.6, "mean_absolute_difference_in_changes_between_members_as_percent_of_their_mean_size": 27.2}, "HSE06 against r²SCAN+rVV10": {"on_each_member's_sign": {"agree": 3, "disagree": 0}, "on_each_pair's_order": {"agree": 3, "disagree": 0}, "mean_difference": -0.623, "mean_absolute_difference_as_percent_of_the_mean_size": 16.4, "mean_absolute_difference_in_changes_between_members_as_percent_of_their_mean_size": 34.6}}}, {"quantity": "the energy to take off H₂O(g), in eV", "methods_and_checks": ["r²SCAN+rVV10. Each value is one local removal from the lowest structure that a search found, with ligands from within 5 Å. What stays behind was only relaxed, so a value is an upper bound, and can jump by several eV between members with the atom that was within reach and how well its hole heals. All the methods share those structures, so their agreement doesn't make such a jump a trend in etching. None has been checked against a measurement. RPBE, rev-vdW-DF2 and HSE06 are single points on the r²SCAN+rVV10 structures and lattice, and of those only rev-vdW-DF2 has dispersion. The cell keeps the untreated lattice, so a modified layer can be strained. Energies have no zero-point, thermal or spin–orbit terms, and none is a barrier."], "members": [{"member": "F", "note": "Bonds cut: 1 Sr–O. It had 2 of its 2 ligands already.", "r²SCAN+rVV10": 1.0, "RPBE": 0.25, "rev-vdW-DF2": 0.83, "HSE06": 0.63}, {"member": "Cl", "note": "Bonds cut: 1 Ti–O, 2 Sr–O and 1 O–H. It had 1 of its 2 ligands, and took 1 from other atoms.", "r²SCAN+rVV10": 1.45, "RPBE": 0.83, "rev-vdW-DF2": 1.3, "HSE06": 1.08}, {"member": "Br", "note": "Bonds cut: 1 Ti–O, 2 Sr–O and 1 O–H. It had 1 of its 2 ligands, and took 1 from other atoms. Its own record lists a doubt.", "r²SCAN+rVV10": 1.88, "RPBE": 0.97, "rev-vdW-DF2": 1.65, "HSE06": 1.45}], "agreement": {"margin": 0.03, "all methods": {"on_each_member's_sign": {"agree": 3, "disagree": 0}, "on_each_pair's_order": {"agree": 3, "disagree": 0}}, "RPBE against r²SCAN+rVV10": {"on_each_member's_sign": {"agree": 3, "disagree": 0}, "on_each_pair's_order": {"agree": 3, "disagree": 0}, "mean_difference": -0.76, "mean_absolute_difference_as_percent_of_the_mean_size": 52.7, "mean_absolute_difference_in_changes_between_members_as_percent_of_their_mean_size": 33.0}, "rev-vdW-DF2 against r²SCAN+rVV10": {"on_each_member's_sign": {"agree": 3, "disagree": 0}, "on_each_pair's_order": {"agree": 3, "disagree": 0}, "mean_difference": -0.183, "mean_absolute_difference_as_percent_of_the_mean_size": 12.7, "mean_absolute_difference_in_changes_between_members_as_percent_of_their_mean_size": 9.1}, "HSE06 against r²SCAN+rVV10": {"on_each_member's_sign": {"agree": 3, "disagree": 0}, "on_each_pair's_order": {"agree": 3, "disagree": 0}, "mean_difference": -0.39, "mean_absolute_difference_as_percent_of_the_mean_size": 27.0, "mean_absolute_difference_in_changes_between_members_as_percent_of_their_mean_size": 6.8}}}]}